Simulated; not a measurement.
{"material": "Fd-3m LaRh₂(110) on F-43m SiC(110)", "family": "metals on semiconductors and insulators", "design": {"substrate": "SiC", "film": "LaRh2", "fit": 1}, "method": "One abrupt interface between two stoichiometric slabs in vacuum, at 0 K, with the film strained to the substrate. Indices are on the axes of each space group's standard setting. Each crystal was relaxed beforehand in r²SCAN+rVV10 in VASP. The learned potential PET-MAD ranked its faces and endings, and with D3 chose the arrangement, and but for magnetic metals and some other magnets set the film's thinning and inner displacements and each slab's far face, which DFT holds as they are. r²SCAN+rVV10 in our DFT code (PAW, 480 eV, dipole correction) relaxed up to 6 Å on each side of the interface, and the same atoms of each slab alone, for up to three pairs of endings. The values are those of the pair with the highest work of separation less the cost of its two cuts, which is the potential's less what the bare slabs gain in DFT. Band edges are those of the unstrained bulk crystals in HSE06, plus any spin–orbit shift from r²SCAN in VASP, lined up by the atoms' potentials in each slab's middle, and followed to the interface along any field there.", "check_against_measurements": {"summary": "The barriers were compared with published measurements on 249 pairs, whatever face was measured and with a pair's two barriers related by its measured gap, and were 0.45 eV off for electrons and 0.53 for holes (root mean square), with the largest misses on wide gaps. Their differences between two substrates under one metal beat predicting none, though for electrons only narrowly without the gaps of over 5 eV, but those between two metals on one substrate didn't: they were 0.44 eV off against 0.38, though 70% of those measured at 0.2 eV or more had the right sign. The works were compared with those of 62 pairs, mostly from liquid drops on ceramics or glass and then raised by 28% (the median by which the solid metals' calculated surface energies exceed their liquids' measured surface tensions), and were 0.76 J/m² too high on average, most of all on nitrides, SiC and diamond, and their differences were worse than predicting none (1.04 against 0.54 J/m²). The dipole is unchecked. Where two metals' barriers were calculated to differ by 0.65 eV or more, the measured difference was typically a third of that, so a ranking of metals is the calculation's, and may not hold in real contacts. The 25 electron barriers that were calculated at 0.6 eV or less, with 1.5 eV or more for holes, were 0.5 eV too low on average. About a fifth of the library was added after this comparison: most of its magnets, ordered alloys and semimetals, every crystal of over 24 atoms, and those with Pr, Nd or a noble gas. Eleven electron barriers with those metals, seven of them Cr's, were then 0.77 eV off, or 0.43 without Cr on BN, which was 2.2 eV too low. Three more were stopped unfinished.", "properties": {"electron barrier": {"bar": "missed, with an error in a change of substrate of 0.63 eV, against a bar of 0.40 and 1.31 for predicting no change", "least_change_taken_as_resolved": "0.65 eV"}, "hole barrier": {"bar": "missed, with an error in a change of substrate of 0.80 eV, against a bar of 0.40 and 1.71 for predicting no change", "least_change_taken_as_resolved": "0.8 eV"}}, "failed": {"a barrier's change between two metals on one substrate": "an error of 0.44 eV, against a bar of 0.40 and 0.38 for predicting no change", "work of separation": "an error in a change of 1.04 J/m², against a bar of 0.45 and 0.54 for predicting no change"}}, "known_limit": "Against measurements of liquid metals on crystals with a gap, this method's works of separation did worse than predicting no change. They are those of ideal, clean faces, and can be many times the measured ones, above all on diamond, SiC and nitrides. Our DFT code often warns that a k-mesh, which is shifted off Γ, lacks the crystal's symmetry. For 107 bulk crystals with that warning, the HSE06 gaps were within 0.1 eV of VASP's. Its effect on the slabs is untested.", "warnings": ["Nothing tests whether the two crystals would react, or whether this interface could be grown. Other faces, endings or oxygen contents can give very different values."], "caution": "Some of these results are doubtful; see the notes after them.", "substrate": {"formula": "SiC", "space_group": "F-43m", "lattice_lengths_A": [4.35, 4.35, 4.35], "face": "(110)", "cells_in_the_ending": 1, "outer_planes_before_relaxing": "SiC, SiC at 1.5 Å", "hse06_gap_eV": 2.22, "r2scan_rvv10_gap_without_spin_orbit_coupling_eV": 1.68, "spin_orbit_coupling_included": false, "bare_ionisation_energy_eV": 6.72, "bare_electron_affinity_eV": 4.49}, "film": {"formula": "LaRh2", "space_group": "Fd-3m", "lattice_lengths_A": [7.628, 7.628, 7.628], "face": "(110)", "cells_in_the_ending": 1, "outer_planes_before_relaxing": "Rh₂, La₂Rh₂ at 1.3 Å, Rh₂ at 2.7 Å", "note": "The lattice lengths are the unstrained crystal's, and the bare levels the strained film's.", "bare_work_function_eV": 3.87}, "fit": "1 cell of LaRh₂(110) on 3 of SiC(110), with [1-10] along [1-1-2], in 40.1 Å² and 102 atoms; the film is strained by −1.2% and −1.2% in the plane and +1.3% along its normal", "values": {"electron_barrier_eV": 0.82, "hole_barrier_eV": 1.4, "work_of_separation_J_per_m2": 3.51, "shortest_distance_across_A": 2.12, "interface_dipole_eV": -1.45}, "standard_errors": {}, "definitions": {"electron_barrier_eV": "The substrate's conduction edge less the Fermi level.", "hole_barrier_eV": "The Fermi level less the substrate's valence edge.", "work_of_separation_J_per_m2": "The energy to part the interface into two relaxed slabs, with the film still strained.", "shortest_distance_across_A": "The shortest distance between an atom of the substrate and one of the film.", "interface_dipole_eV": "How far joining raises the film's levels against the substrate's, from where a common vacuum level puts them."}, "search": ["the learned potential PET-MAD, with D3's dispersion, relaxed 32 placings of 3 pairs of endings, and has a work of separation of 3.42 J/m² for this one", "SiC ends, before relaxing and in one cell of its face, in SiC, SiC at 1.5 Å", "LaRh₂ ends, before relaxing and in one cell of its face, in Rh₂, La₂Rh₂ at 1.3 Å, Rh₂ at 2.7 Å"], "other_endings": ["in the same DFT with LaRh₂ ending in Rh, La₂Rh₂ at 1.3 Å, Rh₂ at 2.7 Å, which ranks 0.47 J/m² behind: electron barrier 0.81 eV, hole barrier 1.42 eV, dipole −1.65 eV and work of separation 3.01 J/m² (its joined cell's furthest atom, of La, moved 0.56 Å; less sure, for states deep in a bare slab's gap)", "in the same DFT with LaRh₂ ending in La₂Rh₂, Rh₂ at 1.3 Å, La₂Rh₂ at 2.7 Å, which ranks 0.60 J/m² behind: electron barrier 0.73 eV, hole barrier 1.50 eV, dipole −2.26 eV and work of separation 2.90 J/m² (its joined cell's furthest atom, of Rh, moved 0.48 Å; less sure, for states deep in a bare slab's gap)"], "bonding": "shortest distance across 2.12 Å (Rh–C, the film's atom first); contacts within 1.17 times their covalent radii and 0.7 Å of both atoms' shortest: Rh–C 7.5 per nm² at 2.12–2.49 Å, Rh–Si 10.0 per nm² at 2.32–2.72 Å, La–C 2.5 per nm² at 2.59 Å, La–Si 2.5 per nm² at 3.11 Å", "structure": {"cell_A": [[3.076, 4.35, 0.0], [-6.152, 4.35, 0.0], [0.0, 0.0, 44.8]], "symbols": "Si C Si C Si C Si C Si C Si C Si C Si C Si C Si C Si C Si C Si C Si C Si C Si C Si C Si C Si C Si C Si C Si C Si C Si C Si C Si C Si C Si C Si C Si C Si C Si C Si C Si C Si C Si C La La Rh Rh Rh Rh La La Rh Rh Rh Rh La La Rh Rh Rh Rh La La Rh Rh Rh Rh La La Rh Rh Rh Rh", "substrate_atoms": 72, "positions_from_the_learned_potential_A": [[-1.54, 6.3, 7.42], [-3.08, 5.48, 7.19], [-3.08, 4.35, 8.66], [-4.62, 3.29, 8.69], [-1.54, 6.52, 10.26], [-3.08, 5.43, 10.24], [-3.08, 4.35, 11.78], [-4.62, 3.27, 11.78], [-1.54, 6.53, 13.32], [-3.08, 5.44, 13.32], [-3.08, 4.35, 14.85], [-1.54, 7.61, 14.85], [-1.54, 6.53, 16.39], [-3.08, 5.44, 16.39], [-3.08, 4.35, 17.93], [-1.54, 7.61, 17.93], [-1.54, 6.53, 19.48], [-3.07, 5.44, 19.47], [-3.07, 4.36, 21.02], [-4.61, 3.27, 21.02], [-1.52, 6.52, 22.56], [-3.07, 5.48, 22.57], [-3.06, 4.42, 24.14], [-4.54, 3.27, 24.09], [-4.62, 6.3, 7.42], [-0.0, 1.13, 7.19], [-0.0, 0.0, 8.66], [1.54, 3.29, 8.69], [-4.62, 6.52, 10.26], [-0.0, 1.08, 10.24], [-0.0, 0.0, 11.78], [1.54, 3.27, 11.78], [-4.61, 6.53, 13.32], [0.0, 1.09, 13.32], [-6.15, 4.35, 14.85], [1.54, 3.26, 14.85], [1.54, 2.18, 16.39], [0.0, 1.09, 16.39], [-6.15, 4.35, 17.93], [1.54, 3.26, 17.93], [-4.61, 6.52, 19.47], [-0.0, 1.09, 19.46], [-3.08, 8.7, 21.0], [1.54, 3.26, 21.0], [1.54, 2.19, 22.56], [0.0, 1.09, 22.54], [-3.02, 8.62, 24.04], [1.51, 3.35, 24.06], [-1.54, 1.95, 7.42], [-0.0, 5.48, 7.19], [-0.0, 4.35, 8.66], [-1.54, 3.29, 8.69], [-1.54, 2.17, 10.26], [-0.0, 5.43, 10.24], [-0.0, 4.35, 11.78], [-1.54, 3.27, 11.78], [-1.54, 2.18, 13.32], [0.0, 5.44, 13.32], [0.0, 4.35, 14.85], [-1.54, 3.26, 14.85], [-1.54, 2.18, 16.39], [0.0, 5.44, 16.39], [0.0, 4.35, 17.93], [-1.54, 3.26, 17.93], [-1.54, 2.17, 19.46], [-0.0, 5.44, 19.45], [-0.0, 4.34, 20.97], [-1.54, 3.26, 20.99], [-1.56, 2.16, 22.54], [-0.01, 5.44, 22.46], [-0.07, 4.32, 23.97], [-1.57, 3.23, 24.05], [1.76, 4.21, 37.57], [-1.82, 3.48, 37.61], [-3.1, 6.01, 37.39], [-4.61, 3.81, 37.38], [0.75, 1.64, 36.18], [-0.79, 5.98, 36.18], [-3.08, 4.34, 34.72], [-3.12, 7.63, 34.72], [-1.56, 1.64, 34.89], [-0.02, 3.81, 34.89], [-0.77, 5.97, 33.44], [0.72, 1.65, 33.45], [1.53, 4.35, 32.07], [-1.57, 3.27, 32.07], [-3.1, 5.99, 32.07], [-4.63, 3.81, 32.07], [0.74, 1.64, 30.7], [-0.79, 5.98, 30.71], [-3.12, 4.34, 29.29], [-3.08, 7.6, 29.37], [-1.56, 1.64, 29.35], [-0.02, 3.81, 29.34], [-0.89, 6.01, 28.01], [0.83, 1.56, 28.01], [1.57, 4.31, 26.72], [-1.6, 3.31, 26.64], [-3.05, 5.74, 26.3], [-4.91, 3.82, 26.37], [0.74, 1.83, 25.31], [-0.61, 6.08, 25.37]], "relaxed_positions_A": [[-1.54, 6.3, 7.42], [-3.08, 5.48, 7.19], [-3.08, 4.35, 8.66], [-4.62, 3.29, 8.69], [-1.54, 6.52, 10.26], [-3.08, 5.43, 10.24], [-3.08, 4.35, 11.78], [-4.62, 3.27, 11.78], [-1.54, 6.53, 13.32], [-3.08, 5.44, 13.32], [-3.08, 4.35, 14.85], [-1.54, 7.61, 14.85], [-1.54, 6.53, 16.39], [-3.08, 5.44, 16.39], [-3.08, 4.35, 17.93], [-1.54, 7.61, 17.93], [-1.54, 6.53, 19.47], [-3.07, 5.44, 19.48], [-3.07, 4.36, 21.03], [-4.61, 3.28, 21.02], [-1.52, 6.53, 22.56], [-3.07, 5.48, 22.58], [-3.06, 4.41, 24.14], [-4.55, 3.27, 24.09], [-4.62, 6.3, 7.42], [-0.0, 1.13, 7.19], [-0.0, 0.0, 8.66], [1.54, 3.29, 8.69], [-4.62, 6.52, 10.26], [-0.0, 1.08, 10.24], [-0.0, 0.0, 11.78], [1.54, 3.27, 11.78], [-4.61, 6.53, 13.32], [0.0, 1.09, 13.32], [-6.15, 4.35, 14.85], [1.54, 3.26, 14.85], [1.54, 2.18, 16.39], [0.0, 1.09, 16.39], [-6.15, 4.35, 17.93], [1.54, 3.26, 17.93], [-4.61, 6.52, 19.47], [0.0, 1.09, 19.47], [-3.07, 8.7, 21.01], [1.54, 3.26, 21.01], [1.54, 2.2, 22.57], [0.01, 1.09, 22.56], [-3.03, 8.62, 24.08], [1.51, 3.33, 24.09], [-1.54, 1.95, 7.42], [-0.0, 5.48, 7.19], [-0.0, 4.35, 8.66], [-1.54, 3.29, 8.69], [-1.54, 2.17, 10.26], [-0.0, 5.43, 10.24], [-0.0, 4.35, 11.78], [-1.54, 3.27, 11.78], [-1.54, 2.18, 13.32], [0.0, 5.44, 13.32], [0.0, 4.35, 14.85], [-1.54, 3.26, 14.85], [-1.54, 2.18, 16.39], [0.0, 5.44, 16.39], [0.0, 4.35, 17.93], [-1.54, 3.26, 17.93], [-1.54, 2.18, 19.47], [-0.0, 5.44, 19.46], [-0.0, 4.34, 20.98], [-1.54, 3.25, 21.01], [-1.55, 2.16, 22.56], [-0.0, 5.44, 22.48], [-0.06, 4.32, 24.0], [-1.57, 3.23, 24.06], [1.74, 4.23, 37.6], [-1.84, 3.5, 37.65], [-3.12, 6.03, 37.42], [-4.63, 3.84, 37.42], [0.73, 1.66, 36.22], [-0.81, 6.0, 36.21], [-3.1, 4.36, 34.76], [-3.14, 7.65, 34.75], [-1.58, 1.66, 34.92], [-0.04, 3.83, 34.92], [-0.79, 5.99, 33.48], [0.7, 1.67, 33.48], [1.51, 4.37, 32.1], [-1.59, 3.29, 32.11], [-3.12, 6.01, 32.1], [-4.65, 3.83, 32.1], [0.72, 1.66, 30.74], [-0.81, 6.0, 30.74], [-3.13, 4.38, 29.32], [-3.09, 7.64, 29.41], [-1.58, 1.64, 29.38], [-0.06, 3.83, 29.38], [-0.88, 6.01, 28.01], [0.83, 1.6, 28.07], [1.52, 4.29, 26.74], [-1.62, 3.25, 26.65], [-3.08, 5.72, 26.31], [-4.95, 3.78, 26.49], [0.74, 1.81, 25.35], [-0.66, 6.1, 25.37]], "largest_force_eV_per_A": 0.04}, "notes_on_the_results": {"warnings": ["Alone, the slab of SiC has states deep in its gap, as a face that isn't fully reconstructed does. Its bare levels, the dipole and the work may therefore be far from a real surface's."]}, "run_times": ["structure search with the learned potential PET-MAD and D3 (102 atoms): 296 s on 16 vCPUs (AMD EPYC).", "r²SCAN+rVV10 potentials and edges of a bulk crystal in our DFT code (2 atoms): 6 s on 16 vCPUs (Intel Xeon).", "HSE06 band edges of a bulk crystal in our DFT code (2 atoms): 8 s on 16 vCPUs (Intel Xeon).", "r²SCAN+rVV10 relaxation of a slab in our DFT code, 7 runs (30 to 102 atoms): 33 to 149 s each on 16 vCPUs (AMD EPYC, Intel Xeon).", "r²SCAN+rVV10 single point of a slab in our DFT code, 7 runs (30 to 102 atoms): 28 to 168 s each on 16 vCPUs (AMD EPYC, Intel Xeon)."]}